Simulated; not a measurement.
{"formula": "Sr2Pd5Si4", "space_group": "Cmce", "property": "orbital make-up of the electronic states", "method": {"name": "r²SCAN, with Löwdin's projections of the states", "program": "our DFT code", "known_error": "In our tests on 61 crystals, our DFT code and VASP agreed within 0.05 eV on a centre and 1 point on a share nine times in ten, but another choice of orbitals often changes a share by 10 to 60% of itself, and typically moves a centre by 0.1 eV, or by 0.3 for an early metal's d and 0.7 for a metal's p."}, "notes": ["Our DFT code projects the states on free atoms' orbitals, made orthogonal by Löwdin's method, and our own script averages over energy, so counts and shares are approximate.", "A shell's centre is the mean energy of the middle 80% of its filled states, over all its element's atoms, and its marks are the means around their 10% and 90% points. Its count includes its share of the bonds, so a formally empty shell has one too.", "Energies are from the Fermi level, and states are counted down to −12 eV, or −17 for Si 3p. A shell may have gaps between its marks, so its centre is a mean and needn't be a level. Weight in a distant band can pull a mark far out, and the centre too.", "Densities of states are of both spins, and are converged to about 5%, except beside narrow peaks and in dips. Those at the Fermi level are averaged over about 0.1 eV, so beside a steep edge they take in its tail.", "The rest of the states lies in shells that aren't named, such as most elements' outer s, or in no orbital, as between the atoms. Most metals' empty p shells aren't projected on, so their neighbours' counts and shares take in part of that weight.", "The empty d shell of Sr is projected on for the shares, and not for the counts.", "The d shell of Sr is wide enough to take in part of the neighbours' states, so its weight at the Fermi level can be too high."], "structure": {"cell": {"a": 10.421, "b": 13.958, "c": 5.715}, "sites": [["Sr", "8f", 0, 0.1417, 0.4669], ["Pd", "4a", 0, 0, 0], ["Pd", "8e", 0.25, 0.0248, 0.25], ["Pd", "8e", 0.25, 0.2283, 0.25], ["Si", "16g", 0.1728, 0.1241, 0.9362]], "relaxed_in": "r²SCAN", "starting_structure": "a guess, made by putting other elements into another crystal's structure, and relaxing or resizing it with learned potentials"}, "values": {"filled_shells": {"Pd 4d": {"electrons_per_atom": 9.3, "centre_eV": -3.95, "lower_mark_eV": -5.9, "upper_mark_eV": -2.3}, "Si 3p": {"electrons_per_atom": 3.0, "centre_eV": -3.62, "lower_mark_eV": -6.6, "upper_mark_eV": -0.7}}, "states_at_the_fermi_level_per_eV_per_atom": 0.37, "mean_states_per_eV_per_atom_in_ranges_from_the_fermi_level": {"−1.5 to 0 eV": 0.37, "−0.3 to 0 eV": 0.41, "0 to 0.3 eV": 0.37, "0 to 1.5 eV": 0.35}, "shares_at_the_fermi_level_percent": {"Si 3p": 36, "Pd 4d": 27, "Sr 4d": 20, "the rest": 18}, "states_at_the_fermi_level_per_eV_per_atom_of_its_element": {"Sr 4d": 0.4, "Pd 4d": 0.22, "Si 3p": 0.37}}, "ground_state": {"method": "r²SCAN", "program": "our DFT code", "energy_above_hull_meV_per_atom": 0, "magnetic_order": "none"}, "notes_on_the_results": {"notes": ["Within 1.5 eV of the Fermi level the density of states, per eV and atom and averaged over about 0.1 eV, is highest (0.53) at −1.25 eV. It stays above half of that from −1.43 to +1.33 eV. Within 1.5 eV of the Fermi level it is lowest (0.21) at the lower end of that range."]}, "run_times": {"this_property": ["Our DFT code, r²SCAN single point with density of states, 2 runs (22 atoms, 150 k-points, 768-point k-mesh for the density of states): 71 to 82 s each on 16 vCPUs (AMD EPYC).", "Of these, the runs added for the analysis of the shells (methods run: r²SCAN) used 19 vCPU-minutes.", "Of these, the runs added for the analysis of the Fermi level (methods run: r²SCAN) used 22 vCPU-minutes.", "A calculation may also rest on runs that weren't added for it."]}}